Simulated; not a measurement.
{"title": "Electromigration barriers: the divacancy in Pt2Al3", "crystal": {"formula": "Pt2Al3", "structure": "space group P-3m1", "space group": "P-3m1 (164)", "r²SCAN conventional cell's edges in Å, and its angles": [4.212, 4.212, 5.192, 90.0, 90.0, 120.0]}, "method": "Plane-wave PAW DFT in our DFT code, in a periodic cell of 135 sites, at the perfect crystal's lattice at 0 K, with no spin–orbit coupling or zero-point energy. The learned potential PET-MAD proposed the starting structures, and gives none of the values. Structures and vibrations are r²SCAN's, without spin, with 0.25 eV of Gaussian smearing and k-points about 0.25 Å⁻¹ apart. Energies are single points on an interpolated mesh that is three times as fine, extrapolated from 0.15 eV of smearing to none, each with a search for lower electronic and magnetic states at 0.40 Å⁻¹. PBEsol and RPBE take those structures, scaled to their own volumes of the crystal. The smooth cutoff's middle is 570 eV in r²SCAN and 360 eV in the others. Each energy is corrected to zero pressure, by r²SCAN's stress and bulk modulus. The vibrations of the saddle of hop 3 and the saddle of hop 5 were run separately, in 41 minutes on an H100, and aren't among its listed runs.", "lab_check": "This method missed its lab check. The main method differed from the measured values of 12 energies of vacancies' formation and migration by 12% on average; 5 elements' activation energies of self-diffusion by 3% on average; 5 elements' diffusion coefficients at high temperatures by a factor of 6.9 on average (all too low); 7 tracers' activation energies in compounds by 27% on average (5 too high); and 4 tracers' diffusion coefficients in compounds by a factor of 110 on average (all too low). Those are in Al, Co, Cu, Mo, MoSi2, Ni2Si, Ni3Al, NiAl, TiAl and W, and we found no firm value for Ru, Rh or Ir. Only the compounds' tracers were outside our limits. Compounds were taken as exactly stoichiometric, though a slight excess of one element can move their energies by more than these misses.", "our_tests": "In r²SCAN, in five or six crystals of high symmetry, cells of over twice the size moved 24 single defects' formation energies by 2% on average (0.13 eV at most), and 10 vacancies' barriers by 2% (0.08 eV). One of those cells' 9 searches for an interstitial missed its lowest form, by 0.2 eV. Denser k-points moved such energies by under 1% on average, and prefactors by up to threefold. A second search, on another potential, repeated 20 of 20 defects' barriers, and VASP's single points differed on 13 by under 1% on average (0.04 eV at most). A search can still miss a lower form or route. ", "about": "As this defect travels it carries 1 Al atom the other way and 1 Pt atom the other way. A migration barrier is the highest saddle of the lowest route found on which the defect advances without end, over the lowest form that has the same atoms, which needn't lie on that route. How much it carries depends on its number too, so the activation energy adds its formation energy, with atoms taken from or given to the bulk. That is an effective energy at 300 °C, with the chemical potentials that the bulk's single defects set at the exact composition. Rates are from classical harmonic transition-state theory, with the forms in equilibrium with each other, and are poor for barriers under about 0.15 eV. All methods use r²SCAN's vibrations of all the free atoms, in which any mode under 1.0 THz counts as that, but for a saddle's unstable one. Diffusion is that of a walk on the listed hops. A hop with no prefactor of its own takes that of r²SCAN's limiting one, and a form with no vibrations of its own takes the entropy of r²SCAN's lowest. The walk's count of parallel paths can be threefold off. The temperatures stand for a working chip, an accelerated test and the hottest step in making its wiring, at zero pressure. The current's force isn't calculated here. Lengths are in Å, volumes in Å³, charges in e and moments in μB. Directions have three indices. Bader charges are rough, and are left out where the program found their basins unstable.", "search": {"about": "The potential tried hops of near atoms of either element into an empty site, and of two in a chain where one alone fell back. The defect had to stay within about 5 Å across, with at most three further misplaced atoms or empty sites. It sought no saddle over 7 eV. r²SCAN screened the likely hops by single points, and refined the lowest routes by climbing-image elastic bands.", "on the potential": {"forms": 253, "elastic bands": 657}, "in r²SCAN": {"single points": 41, "relaxations": 9, "elastic bands": 10}}, "effective formation energy of its lowest form, eV": {"r²SCAN": 2.83, "PBEsol": 2.9, "RPBE": 2.46, "spread": "0.44 eV, or 16% of their mean size"}, "binding energy of form 1 against its parts far apart (Al vacancy and Pt vacancy), in eV, positive if bound": {"r²SCAN": 0.53, "PBEsol": 0.44, "RPBE": 0.4}, "supercell": [[12.636, 0.0, 0.0], [-6.318, 10.9431, 0.0], [0.0, 0.0, 15.5747]], "perfect crystal, in r²SCAN": {"Al": {"mean Bader charge": 2.13, "mean Bader volume": 5.7}, "Pt": {"mean Bader charge": -3.2, "mean Bader volume": 31.3}}, "forms, with energies over each method's lowest": [{"form": 1, "energy, eV": {"r²SCAN": 0.0, "PBEsol": 0.0, "RPBE": 0.0}, "in r²SCAN": {"parts": [{"part": "Al vacancy", "site's multiplicity and symmetry": "2, 3m.", "neighbours": {"Pt": "4 at 2.68", "Al": "3 at 2.92, 3 at 3.01"}, "neighbours in the perfect cell": {"Pt": "1 at 2.50, 3 at 2.62, 1 at 2.69", "Al": "3 at 2.87, 3 at 3.04"}, "neighbours' mean Bader charges": {"Pt": -3.0, "Al": 2.03}}, {"part": "Pt vacancy", "neighbours": {"Al": "3 at 2.59, 1 at 2.60, 3 at 2.80", "Pt": "3 at 2.92"}, "neighbours in the perfect cell": {"Al": "1 at 2.50, 3 at 2.58, 3 at 2.62, 1 at 2.69", "Pt": "3 at 2.98"}, "neighbours' mean Bader charges": {"Al": 2.03, "Pt": -3.64}}], "the parts' distances from each other": [2.5], "structure": {"elements, in order": "Al80Pt53", "positions": [[0.0, 0.0278, -0.1023], [2.2611, 1.1263, 1.8641], [-0.0002, 0.0593, 5.0564], [-0.0001, 2.4319, 8.5318], [2.085, 1.228, 7.0066], [0.0, 0.0086, 10.3939], [0.0001, 2.4318, 13.8335], [2.0925, 1.2237, 12.2477], [-2.0813, 3.6339, -0.1028], [-2.13, 6.0897, 3.368], [0.0001, 5.0435, 1.8629], [-2.0547, 3.6179, 5.0545], [-2.0998, 6.0724, 8.552], [-0.0003, 4.8396, 7.0062], [-2.0987, 3.6432, 10.3933], [-2.1104, 6.0846, 13.7465], [0.0004, 4.848, 12.2462], [-4.2091, 7.2971, 0.0088], [-4.215, 9.7009, 3.3683], [-2.117, 8.5048, 1.825], [-4.2126, 7.2952, 5.2171], [-4.2151, 9.7359, 8.5523], [-2.1123, 8.5079, 7.0207], [-4.2095, 7.2966, 10.3811], [-4.2102, 9.7211, 13.7468], [-2.1065, 8.511, 12.207], [4.2249, -0.0071, -0.0183], [4.2332, 2.4477, 3.3681], [6.3181, 1.2286, 1.8248], [4.2044, 0.0043, 5.1956], [4.2029, 2.4299, 8.5521], [6.3178, 1.2231, 7.0206], [4.2072, 0.0027, 10.3808], [4.2187, 2.4334, 13.7469], [6.3184, 1.2164, 12.2071], [2.082, 3.6341, -0.1037], [2.1306, 6.0902, 3.368], [4.2195, 4.8678, 1.8337], [2.0542, 3.618, 5.0553], [2.0999, 6.0723, 8.5518], [4.1989, 4.8561, 7.0284], [2.0989, 3.6432, 10.3935], [2.1108, 6.0846, 13.7463], [4.213, 4.8642, 12.2176], [0.0002, 7.3102, -0.0193], [-0.0001, 9.7271, 3.3537], [2.1172, 8.5049, 1.8249], [0.0001, 7.2869, 5.1955], [0.0, 9.7273, 8.5447], [2.1122, 8.5078, 7.0205], [0.0002, 7.2902, 10.3809], [0.0002, 9.7272, 13.7327], [2.1065, 8.511, 12.2069], [8.4116, -0.0071, -0.019], [8.4025, 2.4477, 3.3682], [10.3744, 1.1255, 1.8641], [8.4313, 0.0042, 5.1957], [8.433, 2.43, 8.552], [10.5505, 1.2277, 7.0066], [8.4288, 0.0026, 10.3808], [8.4178, 2.4338, 13.7466], [10.5438, 1.2235, 12.247], [6.3184, 3.6442, 0.0092], [6.3179, 6.0793, 3.365], [8.4167, 4.8681, 1.8339], [6.3178, 3.6483, 5.217], [6.318, 6.0793, 8.5518], [8.4371, 4.856, 7.0285], [6.3182, 3.6448, 10.3811], [6.3183, 6.0793, 13.7435], [8.4232, 4.8643, 12.2175], [4.2092, 7.2971, 0.0095], [4.2152, 9.7006, 3.3684], [6.3181, 8.5029, 1.8339], [4.2125, 7.295, 5.2173], [4.2152, 9.7359, 8.5522], [6.318, 8.5261, 7.0287], [4.2096, 7.2967, 10.3809], [4.2103, 9.7208, 13.7467], [6.3181, 8.5101, 12.2177], [2.1675, 1.1801, 4.3111], [-0.0007, 2.4322, 6.0285], [2.0996, 1.2196, 9.5186], [0.0003, 2.4313, 11.2862], [2.0852, 1.2279, 14.7861], [-2.1168, 6.0655, 0.8642], [0.0001, 4.9351, 4.3099], [-2.1144, 6.0735, 6.0641], [0.0, 4.856, 9.5185], [-2.1003, 6.0757, 11.2556], [0.0001, 4.8402, 14.7844], [-4.2291, 9.7249, 0.8648], [-2.1042, 8.5124, 4.3255], [-4.2218, 9.7229, 6.0644], [-2.1055, 8.5115, 9.5172], [-4.2123, 9.7343, 11.2558], [-2.1004, 8.515, 14.6991], [4.2053, 2.448, 0.8647], [6.3176, 1.2137, 4.3253], [4.2108, 2.4422, 6.0641], [6.318, 1.2154, 9.5172], [4.2058, 2.4285, 11.2559], [6.3186, 1.2096, 14.6994], [2.1163, 6.0651, 0.8645], [4.2084, 4.8616, 4.333], [2.1143, 6.0734, 6.0638], [4.2106, 4.8625, 9.5266], [2.1006, 6.0758, 11.2553], [4.2141, 4.8649, 14.7114], [0.0002, 9.7271, 0.861], [2.1043, 8.5125, 4.3256], [-0.0002, 9.7273, 6.052], [2.1056, 8.5115, 9.5169], [0.0001, 9.7272, 11.2422], [2.1007, 8.5144, 14.6991], [8.432, 2.4481, 0.8649], [10.4681, 1.1799, 4.3112], [8.4247, 2.4418, 6.0641], [10.5364, 1.2196, 9.5185], [8.4304, 2.4288, 11.2557], [10.5509, 1.2281, 14.7851], [6.3182, 6.0793, 0.8649], [8.4273, 4.8618, 4.3333], [6.3179, 6.0796, 6.0637], [8.4256, 4.8625, 9.5264], [6.3181, 6.0793, 11.2501], [8.4221, 4.8643, 14.7113], [4.2297, 9.7254, 0.8644], [6.318, 8.5151, 4.3331], [4.2218, 9.7228, 6.0642], [6.318, 8.5129, 9.5269], [4.2124, 9.734, 11.2558], [6.3181, 8.5086, 14.7115]]}}}, {"form": 2, "energy, eV": {"r²SCAN": 0.49, "PBEsol": 0.4, "RPBE": 0.37}, "in r²SCAN": {"parts": [{"part": "Al vacancy", "site's multiplicity and symmetry": "1, -3m."}, "Pt vacancy"], "the parts' distances from each other": [2.58]}}, {"form": 3, "energy, eV": {"r²SCAN": 0.66, "PBEsol": 0.5, "RPBE": 0.53}, "in r²SCAN": {"parts": [{"part": "Al vacancy", "site's multiplicity and symmetry": "2, 3m."}, "Pt vacancy"], "the parts' distances from each other": [2.62]}}, {"form": 4, "energy, eV": {"r²SCAN": 0.85, "PBEsol": 0.56, "RPBE": 0.67}, "in r²SCAN": {"parts": ["Pt vacancy", "Pt vacancy", {"part": "Pt on Al's site", "site's multiplicity and symmetry": "2, 3m."}], "the parts' distances from each other, from an antisite's lattice site": [4.23, 2.5, 2.62]}}, {"form": 5, "energy, eV": {"r²SCAN": 1.18, "PBEsol": 1.18, "RPBE": 0.95}, "in r²SCAN": {"parts": [{"part": "Al vacancy", "site's multiplicity and symmetry": "1, -3m."}, {"part": "Al vacancy", "site's multiplicity and symmetry": "1, -3m."}, "Al on Pt's site"], "the parts' distances from each other, from an antisite's lattice site": [4.21, 2.58, 2.58]}}], "hops, with energies likewise": [{"hop": 1, "from form": 3, "to form": 2, "moves": ["Al goes 2.91 Å along about ⟨211⟩, from Al's site to Al's site"], "saddle, eV": {"r²SCAN": 1.21, "PBEsol": 1.01, "RPBE": 0.97}}, {"hop": 2, "from form": 5, "to form": 2, "moves": ["Al goes 2.37 Å along about ⟨2-21⟩, from Pt's site to Al's site"], "saddle, eV": {"r²SCAN": 1.32, "PBEsol": 1.27, "RPBE": 1.07}}, {"hop": 3, "from form": 4, "to form": 1, "moves": ["Pt goes 2.55 Å, from Al's site to Pt's site"], "saddle, eV": {"r²SCAN": 1.44, "PBEsol": 1.34, "RPBE": 1.27}, "r²SCAN Vineyard prefactor from form 1, THz": 140.0}, {"hop": 4, "from form": 3, "to form": 4, "moves": ["Pt goes 2.42 Å along about ⟨001⟩, from Pt's site to Al's site"], "saddle, eV": {"r²SCAN": 1.74, "PBEsol": 1.51, "RPBE": 1.4}, "r²SCAN Vineyard prefactor from form 1, THz": 950.0}, {"hop": 5, "from form": 2, "to form": 1, "moves": ["Al goes 4.18 Å along about ⟨122⟩, from Al's site to Al's site"], "saddle, eV": {"r²SCAN": 2.24, "PBEsol": 2.04, "RPBE": 1.8}, "r²SCAN Vineyard prefactor from form 1, THz": 110.0}, {"hop": 6, "from form": 2, "to form": 2, "moves": ["Pt goes 2.98 Å along about ⟨-111⟩, from Pt's site to Pt's site"], "saddle, eV": {"r²SCAN": 2.45, "PBEsol": 2.13, "RPBE": 2.1}, "r²SCAN Vineyard prefactor from form 1, THz": 1800.0}], "directions": {"in the basal plane": {"the hops in one period of r²SCAN's route, each in some orientation and sense": [4, 3, 3, 4, 1, 1], "limiting hop": {"r²SCAN": 4, "PBEsol": 4, "RPBE": 4}, "migration barrier, eV": {"r²SCAN": 1.74, "PBEsol": 1.51, "RPBE": 1.4, "spread": "0.35 eV, or 22% of their mean size"}, "activation energy, with its formation, eV": {"r²SCAN": 4.57, "PBEsol": 4.42, "RPBE": 3.86, "spread": "0.71 eV, or 17% of their mean size"}, "r²SCAN migration volume": -6.1, "rates": {"r²SCAN unstable mode, i THz": 2.2, "r²SCAN Vineyard prefactor from form 1, in the fixed cell, THz": 950.0, "prefactor with thermal expansion, as used, THz": 100.0, "log10 of the passages over one such saddle each way, per second, over the number of defects in the lowest form": {"100 °C": {"r²SCAN": -9.5, "PBEsol": -6.4, "RPBE": -4.9, "spread": 4.6}, "300 °C": {"r²SCAN": -1.3, "PBEsol": 0.7, "RPBE": 1.7, "spread": 3.0}, "400 °C": {"r²SCAN": 1.0, "PBEsol": 2.7, "RPBE": 3.5, "spread": 2.5}}}, "log10 of the defect's own diffusion coefficient at 300 °C, in cm²/s": {"r²SCAN": -16.4, "PBEsol": -14.4, "RPBE": -13.4}, "limiting saddle, in r²SCAN": {"moving atoms": [{"element": "Pt", "off the straight line": 0.06, "neighbours": {"Al": "1 at 2.47, 2 at 2.53, 2 at 2.68, 1 at 2.85"}, "Bader charge": -2.37, "Bader volume": 33.5}], "structure": {"elements, in order": "Al80Pt53", "positions": [[0.0129, 0.2417, 0.1859], [2.1832, 1.1715, 1.9335], [0.044, 0.0861, 5.1827], [0.0076, 2.4274, 8.529], [2.0758, 1.2334, 6.9276], [0.0048, 0.004, 10.3665], [0.0164, 2.4224, 13.7638], [2.0955, 1.222, 12.1948], [-1.9633, 3.5654, 0.1078], [-2.0975, 6.0977, 3.3638], [-0.0011, 4.9281, 1.8699], [-2.0629, 3.6229, 5.0312], [-2.1045, 6.0788, 8.5482], [-0.0011, 4.8701, 7.0116], [-2.1016, 3.6452, 10.3814], [-2.1207, 6.0638, 13.7466], [0.0011, 4.8384, 12.21], [-4.2095, 7.3025, 0.0062], [-4.1983, 9.6566, 3.3626], [-2.102, 8.4993, 1.8106], [-4.2124, 7.2902, 5.1869], [-4.2102, 9.7473, 8.5185], [-2.1021, 8.5069, 7.0052], [-4.2117, 7.2952, 10.3774], [-4.2306, 9.7263, 13.7436], [-2.1106, 8.5121, 12.2081], [4.22, -0.0046, -0.006], [4.2798, 2.4552, 3.3627], [6.3304, 1.2184, 1.8106], [4.1572, 0.0317, 5.2403], [4.1956, 2.4202, 8.5186], [6.3239, 1.2148, 7.0053], [4.2076, 0.0025, 10.3632], [4.2036, 2.4484, 13.7436], [6.3151, 1.2195, 12.2081], [1.9031, 3.5157, 0.1859], [2.1089, 6.0832, 3.3552], [4.2082, 4.8733, 1.8259], [2.0534, 3.5665, 5.1824], [2.1059, 6.0784, 8.5457], [4.2069, 4.8655, 7.0166], [2.105, 3.6416, 10.3665], [2.1216, 6.0565, 13.7447], [4.2146, 4.8586, 12.2222], [0.0041, 7.2955, 0.0077], [0.0069, 9.7233, 3.344], [2.1272, 8.4991, 1.8147], [0.0004, 7.278, 5.1653], [0.0012, 9.7265, 8.5366], [2.109, 8.5096, 7.013], [-0.0014, 7.2943, 10.3758], [0.0044, 9.7247, 13.7308], [2.112, 8.5079, 12.2094], [8.426, -0.0036, 0.0077], [8.4125, 2.4153, 3.3638], [10.4737, 1.1846, 1.8698], [8.4393, 0.0084, 5.1653], [8.4255, 2.4309, 8.5482], [10.524, 1.2136, 7.0116], [8.4244, 0.0018, 10.3758], [8.4304, 2.4524, 13.7466], [10.5524, 1.2276, 12.2101], [6.3132, 3.642, 0.0062], [6.3084, 6.085, 3.3715], [8.429, 4.8607, 1.8369], [6.3224, 3.6506, 5.1866], [6.3211, 6.0777, 8.5516], [8.4389, 4.855, 7.0232], [6.3183, 3.6476, 10.3775], [6.315, 6.0813, 13.7727], [8.4212, 4.8653, 12.2257], [4.2133, 7.2946, 0.0014], [4.2102, 9.7228, 3.3552], [6.3077, 8.5097, 1.8259], [4.2217, 7.2899, 5.172], [4.213, 9.728, 8.5457], [6.3138, 8.5148, 7.0166], [4.2161, 7.2931, 10.3763], [4.2397, 9.7253, 13.7447], [6.3237, 8.5116, 12.2222], [0.0456, 2.4058, 1.7659], [-0.0302, 2.4493, 6.0502], [2.1101, 1.2135, 9.4821], [0.0026, 2.4303, 11.2302], [2.1404, 1.196, 14.6807], [-2.1031, 6.0589, 0.8566], [0.0231, 4.9004, 4.339], [-2.1184, 6.0814, 6.0594], [0.0009, 4.8674, 9.5105], [-2.1039, 6.0778, 11.2497], [0.0008, 4.8686, 14.6998], [-4.2319, 9.7516, 0.8716], [-2.099, 8.5337, 4.311], [-4.2241, 9.7529, 6.002], [-2.1099, 8.513, 9.5041], [-4.2124, 9.7269, 11.2385], [-2.1025, 8.511, 14.6998], [4.1811, 2.437, 0.8714], [6.3021, 1.1987, 4.3109], [4.1839, 2.4294, 6.0021], [6.3147, 1.2185, 9.5041], [4.2121, 2.4323, 11.2386], [6.3202, 1.2131, 14.6998], [2.1036, 6.0498, 0.8442], [4.1861, 4.8471, 4.3206], [2.1234, 6.0812, 6.0577], [4.2148, 4.8592, 9.5126], [2.1073, 6.0742, 11.2486], [4.1985, 4.8466, 14.724], [0.0077, 9.7228, 0.85], [2.1082, 8.5101, 4.3154], [0.0005, 9.727, 6.0409], [2.1076, 8.5104, 9.5153], [-0.0018, 9.7283, 11.2425], [2.1096, 8.5093, 14.6956], [8.4434, 2.4397, 0.8566], [10.5098, 1.1775, 4.3389], [8.4163, 2.4416, 6.0593], [10.5272, 1.2132, 9.5105], [8.4266, 2.4309, 11.2497], [10.5262, 1.2127, 14.6999], [6.3195, 6.0786, 0.8829], [8.4352, 4.8572, 4.3287], [6.3228, 6.0767, 6.0563], [8.4247, 4.8632, 9.5197], [6.3175, 6.0799, 11.2641], [8.4356, 4.8569, 14.7272], [4.2366, 9.7442, 0.8442], [6.3194, 8.5419, 4.3205], [4.2193, 9.7113, 6.0576], [6.3232, 8.5111, 9.5126], [4.2173, 9.7287, 11.2487], [6.326, 8.5316, 14.7241]]}}}, "along c": {"the hops in one period of r²SCAN's route, each in some orientation and sense": [6, 5, 3, 4, 1], "limiting hop": {"r²SCAN": 6, "PBEsol": 6, "RPBE": 6}, "migration barrier, eV": {"r²SCAN": 2.45, "PBEsol": 2.13, "RPBE": 2.1, "spread": "0.35 eV, or 16% of their mean size"}, "activation energy, with its formation, eV": {"r²SCAN": 5.27, "PBEsol": 5.04, "RPBE": 4.56, "spread": "0.71 eV, or 14% of their mean size"}, "r²SCAN migration volume": -7.1, "rates": {"r²SCAN unstable mode, i THz": 1.5, "r²SCAN Vineyard prefactor from form 1, in the fixed cell, THz": 1800.0, "doubt": "This prefactor is over a hundred times our hops' median. Higher saddles tend to have larger ones, as they soften more of the vibrations. We haven't tested whether the harmonic approximation holds there, so these rates may be far off.", "prefactor with thermal expansion, as used, THz": 140.0, "log10 of the passages over one such saddle each way, per second, over the number of defects in the lowest form": {"100 °C": {"r²SCAN": -18.9, "PBEsol": -14.7, "RPBE": -14.2, "spread": 4.7}, "300 °C": {"r²SCAN": -7.4, "PBEsol": -4.6, "RPBE": -4.3, "spread": 3.1}, "400 °C": {"r²SCAN": -4.2, "PBEsol": -1.8, "RPBE": -1.6, "spread": 2.6}}}, "log10 of the defect's own diffusion coefficient at 300 °C, in cm²/s": {"r²SCAN": -21.5, "PBEsol": -18.9, "RPBE": -18.4}, "limiting saddle, in r²SCAN": {"moving atoms": [{"element": "Pt", "off the straight line": 1.05, "neighbours": {"Al": "2 at 2.48, 1 at 2.68, 2 at 3.00", "Pt": "2 at 2.86"}, "Bader charge": -1.73, "Bader volume": 29.6}], "structure": {"elements, in order": "Al80Pt53", "positions": [[0.0547, 2.4304, 3.3276], [2.2016, 1.1238, 1.8216], [0.0192, 0.0077, 5.1907], [0.0021, 2.4422, 8.553], [2.1139, 1.2228, 7.0217], [-0.003, 0.0205, 10.3841], [-0.1276, 2.4687, 13.7531], [2.0772, 1.2628, 12.2472], [-2.0928, 3.6489, -0.1109], [-2.1117, 6.0886, 3.3646], [0.0096, 4.9503, 1.8183], [-2.0923, 3.6499, 5.2001], [-2.1066, 6.0912, 8.5585], [0.0056, 4.8679, 7.0194], [-2.1066, 3.6624, 10.4015], [-2.099, 6.1239, 13.7495], [0.0018, 4.883, 12.2264], [-4.2039, 7.3054, -0.0155], [-4.1989, 9.7024, 3.3704], [-2.1027, 8.4937, 1.8271], [-4.2053, 7.3025, 5.1933], [-4.2096, 9.7454, 8.5694], [-2.0974, 8.522, 7.0293], [-4.2145, 7.3261, 10.4148], [-4.354, 9.8655, 13.856], [-2.1337, 8.5489, 12.2305], [4.2063, 0.012, 0.1108], [4.2278, 2.4431, 3.3483], [6.353, 1.2441, 1.8252], [4.225, 0.0068, 5.1731], [4.2128, 2.4388, 8.5553], [6.3285, 1.2212, 7.0162], [4.207, 0.013, 10.3746], [4.2821, 2.4835, 13.7565], [6.3287, 1.2156, 12.2101], [1.8724, 3.2428, -0.0002], [2.1284, 6.0873, 3.3542], [4.2041, 4.8653, 1.827], [2.1214, 3.6504, 5.1999], [2.1024, 6.0909, 8.5489], [4.2236, 4.8662, 7.0258], [2.1006, 3.6625, 10.3748], [2.1114, 6.0736, 13.7477], [4.2075, 4.8868, 12.2205], [-0.0049, 7.312, -0.0223], [0.0136, 9.7291, 3.3476], [2.1472, 8.496, 1.8022], [0.0155, 7.2921, 5.1793], [0.0049, 9.7372, 8.5507], [2.1151, 8.5231, 7.0131], [0.0006, 7.3103, 10.4004], [0.0076, 9.7279, 13.7356], [2.1193, 8.525, 12.2123], [8.4286, 0.012, 0.0153], [8.4704, 2.4266, 3.3442], [10.721, 1.1622, 1.7187], [8.4517, 0.0132, 5.16], [8.4288, 2.4446, 8.5454], [10.5445, 1.2271, 7.0053], [8.4267, 0.0093, 10.3814], [8.4071, 2.4258, 13.7475], [10.502, 1.2148, 12.2042], [6.3348, 3.6517, 0.0223], [6.3232, 6.0978, 3.3624], [8.4208, 4.8705, 1.8391], [6.3305, 3.6557, 5.1744], [6.3237, 6.0933, 8.5617], [8.4302, 4.8729, 7.024], [6.3073, 3.6594, 10.3954], [6.2842, 6.1074, 13.7725], [8.4189, 4.8762, 12.227], [4.2031, 7.28, 0.0001], [4.2213, 9.7342, 3.3357], [6.3237, 8.5717, 1.8141], [4.2229, 7.3025, 5.1788], [4.215, 9.7465, 8.5472], [6.3332, 8.5235, 7.0275], [4.2127, 7.3084, 10.3959], [4.2615, 9.7623, 13.7606], [6.3194, 8.5227, 12.239], [2.1176, 1.2254, 4.3111], [0.0128, 2.4403, 6.0516], [2.1069, 1.2313, 9.5231], [0.0024, 2.4467, 11.2636], [0.5336, 0.9245, 15.5746], [-2.0957, 6.053, 0.8656], [0.0101, 4.8478, 4.2972], [-2.0897, 6.0834, 6.0609], [-0.0034, 4.8757, 9.5205], [-2.108, 6.0952, 11.2528], [0.0303, 4.837, 14.7404], [-4.1612, 9.6886, 0.8787], [-2.0879, 8.5099, 4.336], [-4.1962, 9.7362, 6.0599], [-2.1155, 8.5293, 9.5332], [-4.2231, 9.78, 11.3169], [-2.0974, 8.56, 14.6953], [4.1737, 2.4448, 0.8343], [6.3326, 1.2221, 4.3219], [4.224, 2.4349, 6.0542], [6.3131, 1.232, 9.5138], [4.1932, 2.4326, 11.2775], [6.2897, 1.2116, 14.7091], [2.1042, 6.0296, 0.8608], [4.2225, 4.8681, 4.3311], [2.1125, 6.0825, 6.0521], [4.2113, 4.8708, 9.5225], [2.1047, 6.0909, 11.2436], [4.1697, 4.8372, 14.7139], [0.0278, 9.7305, 0.8647], [2.1216, 8.5169, 4.3149], [0.0159, 9.7331, 6.0538], [2.1118, 8.5203, 9.5078], [0.0019, 9.7424, 11.2423], [2.1019, 8.509, 14.6912], [8.462, 2.4636, 0.8795], [10.5811, 1.2326, 4.2579], [8.4443, 2.4326, 6.0415], [10.5299, 1.2341, 9.5148], [8.4137, 2.4467, 11.2387], [10.4711, 1.2407, 14.6959], [6.318, 6.0747, 0.8835], [8.4361, 4.8729, 4.3324], [6.3228, 6.089, 6.0669], [8.4211, 4.8803, 9.5209], [6.3149, 6.0958, 11.2598], [8.4129, 4.8893, 14.71], [4.2238, 9.7234, 0.8423], [6.3238, 8.5188, 4.3311], [4.2254, 9.7433, 6.0465], [6.3253, 8.5311, 9.5283], [4.2156, 9.736, 11.2437], [6.3086, 8.5194, 14.7325]]}}}}, "for reference, copper's vacancy, calculated alike": {"migration barrier, eV": {"r²SCAN": 0.81, "PBEsol": 0.82, "RPBE": 0.69}, "activation energy, with its formation, eV": {"r²SCAN": 1.96, "PBEsol": 2.07, "RPBE": 1.68}}, "doubts": ["Some of these results are doubtful; see the notes after them."], "notes_on_the_results": {"doubts": ["The potential's search left paths untried or unsettled that might be lower along c."]}, "run_times": ["r²SCAN relaxation of the crystal, and its stresses in each functional, in our DFT code (5 atoms): 61 s on 16 vCPUs (AMD EPYC).", "r²SCAN relaxation in our DFT code (135 atoms): 9 s on one H200.", "r²SCAN single point, with a search for lower electronic states, in our DFT code (135 atoms): 25 s on one H200.", "PBEsol single point, with a search for lower electronic states, in our DFT code (135 atoms): 12 s on one H200.", "RPBE single point, with a search for lower electronic states, in our DFT code (135 atoms): 14 s on one H200.", "r²SCAN vibrations in our DFT code, 2 runs (135 atoms): 17 to 21 s each on one H200.", "search for forms and paths on a learned potential (133 atoms): 4,658 s on 16 vCPUs (Intel Xeon).", "r²SCAN single points on proposed structures in our DFT code, 8 runs (133 atoms): 19 to 25 s each on one H100.", "r²SCAN relaxation in our DFT code, 7 runs (133 atoms): 11 to 14 s each on one H100.", "r²SCAN climbing-image elastic band in our DFT code, 9 runs (133 atoms): 35 to 63 s each on one H100.", "r²SCAN relaxation in our DFT code, 2 runs (133 atoms): 69 to 316 s each on 16 vCPUs (AMD EPYC).", "r²SCAN climbing-image elastic band in our DFT code (133 atoms): 1,024 s on 16 vCPUs (AMD EPYC).", "r²SCAN single point, with a search for lower electronic states, in our DFT code, 11 runs (133 atoms): 348 to 1,284 s each on 16 vCPUs (AMD EPYC 9755, AMD EPYC 9R45, Intel Xeon, Intel Xeon 6975P-C, Intel Xeon Platinum 8259CL).", "PBEsol single point, with a search for lower electronic states, in our DFT code, 11 runs (133 atoms): 156 to 677 s each on 16 vCPUs (AMD EPYC, AMD EPYC 9755, Intel Xeon, Intel Xeon 6975P-C, Intel Xeon Platinum 8488C).", "RPBE single point, with a search for lower electronic states, in our DFT code, 11 runs (133 atoms): 152 to 395 s each on 16 vCPUs (AMD EPYC, AMD EPYC 9755, Intel Xeon, Intel Xeon 6975P-C).", "r²SCAN vibrations, for some of the atoms, in our DFT code, 4 runs (133 atoms): 140 to 178 s each on one H100.", "r²SCAN vibrations, for some of the atoms, in our DFT code, 11 runs (133 atoms): 5,474 to 13,954 s each on 16 vCPUs (AMD EPYC, AMD EPYC 9755, Intel Xeon 6975P-C, Intel Xeon Platinum 8488C).", "search for forms and paths on a learned potential (133 atoms): 3,811 s on 32 vCPUs (AMD EPYC)."]}